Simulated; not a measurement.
{"material": "P6₃22 BaAl₂O₄(0001) on C2/c LiTa₃O₈(010)", "family": "junctions of semiconductors and insulators", "design": {"substrate": "LiTa3O8", "film": "BaAl2O4", "fit": 1}, "method": "One abrupt interface between two stoichiometric slabs in vacuum, at 0 K, with the film strained to the substrate. Indices are on the axes of each space group's standard setting. Each crystal was relaxed beforehand in r²SCAN+rVV10 in VASP. The learned potential PET-MAD ranked its faces and endings, and with D3 chose the arrangement, and but for magnetic metals and some other magnets set the film's thinning and inner displacements and each slab's far face, which DFT holds as they are. r²SCAN+rVV10 in our DFT code (PAW, 480 eV, dipole correction) relaxed up to 6 Å on each side of the interface, and the same atoms of each slab alone, for up to three pairs of endings. The values are those of the pair with the highest work of separation less the cost of its two cuts, which is the potential's less what the bare slabs gain in DFT. Band edges are those of the unstrained bulk crystals in HSE06, plus any spin–orbit shift from r²SCAN in VASP, lined up by the atoms' potentials in each slab's middle, and followed to the interface along any field there.", "check_against_measurements": {"summary": "The valence offsets were compared with published measurements on 103 pairs, whatever face was measured, and the conduction offsets on 40, many of them derived from measured gaps. They were 0.91 and 0.93 eV off (root mean square). Half of the valence offsets were within 0.38 eV, but 19 missed by over 1 eV, and the worst by 3.9 eV. Sorted afterwards, those with a face that is said to be made neutral by a partly filled plane, or with a warning of a field, did no better than predicting no change, and those with a gap of over 6 eV were about 1.2 eV off. The work and the dipole are unchecked. About a fifth of the library was added after this comparison: most of its magnets, ordered alloys and semimetals, every crystal of over 24 atoms, and those with Pr, Nd or a noble gas.", "properties": {"valence offset": {"bar": "missed, with a mean error in a change of 0.92 eV, against a bar of 0.35 and 1.76 for predicting no change", "least_change_taken_as_resolved": "0.95 eV"}, "conduction offset": {"bar": "missed, with a mean error in a change of 0.70 eV, against a bar of 0.35 and 1.42 for predicting no change", "least_change_taken_as_resolved": "0.95 eV"}}}, "warnings": ["Nothing tests how far the two crystals would react in time, or whether this interface could be grown. Other faces, endings or oxygen contents can give very different values."], "caution": "Some of these results are doubtful; see the notes after them.", "substrate": {"formula": "LiTa3O8", "space_group": "C2/c", "lattice_lengths_A": [9.385, 11.5, 5.027], "face": "(010)", "cells_in_the_ending": 1, "outer_planes_before_relaxing": "O₄, LiTa at 0.4 Å, Ta₂O₂ at 1.4 Å, O₂ at 1.7 Å", "on_the_relaxed_bare_face": "each element's outermost atom lies at a depth of 0.0 Å for O, 0.4 Å for Li and 0.9 Å for Ta", "hse06_gap_eV": 4.91, "r2scan_rvv10_gap_without_spin_orbit_coupling_eV": 3.9, "spin_orbit_coupling_included": true, "bare_ionisation_energy_eV": 8.93, "bare_electron_affinity_eV": 4.03}, "film": {"formula": "BaAl2O4", "space_group": "P6_322", "lattice_lengths_A": [5.183, 5.183, 8.867], "face": "(0001)", "cells_in_the_ending": 1, "outer_planes_before_relaxing": "Al, O₃ at 0.5 Å, Al at 1.0 Å, BaO at 2.7 Å", "on_the_relaxed_bare_face": "each element's outermost atom lies at a depth of 0.0 Å for O, 0.1 Å for Al and 2.5 Å for Ba", "note": "The lattice lengths are the unstrained crystal's, and the bare levels the strained film's.", "hse06_gap_eV": 5.63, "r2scan_rvv10_gap_without_spin_orbit_coupling_eV": 4.43, "spin_orbit_coupling_included": true, "bare_ionisation_energy_eV": 7.34, "bare_electron_affinity_eV": 1.7}, "fit": "2 cells of BaAl₂O₄(0001) on 1 of LiTa₃O₈(010), with [11-20] along [001], in 47.2 Å² and 166 atoms; the film is strained by +4.6% and −3.1% in the plane and −0.3% along its normal", "values": {"valence_offset_eV": 0.87, "conduction_offset_eV": 1.6, "work_of_separation_J_per_m2": 1.88, "shortest_distance_across_A": 1.81, "interface_dipole_eV": -0.72, "alignment": "staggered (type II), with the lower conduction edge in LiTa₃O₈ and the higher valence edge in BaAl₂O₄"}, "standard_errors": {}, "definitions": {"valence_offset_eV": "The film's valence edge less the substrate's.", "conduction_offset_eV": "The film's conduction edge less the substrate's.", "work_of_separation_J_per_m2": "The energy to part the interface into two relaxed slabs, with the film still strained.", "shortest_distance_across_A": "The shortest distance between an atom of the substrate and one of the film.", "interface_dipole_eV": "How far joining raises the film's levels against the substrate's, from where a common vacuum level puts them."}, "search": ["the learned potential PET-MAD, with D3's dispersion, relaxed 32 placings of 2 pairs of endings, and has a work of separation of 1.88 J/m² for this one", "LiTa₃O₈ ends, before relaxing and in one cell of its face, in O₄, LiTa at 0.4 Å, Ta₂O₂ at 1.4 Å, O₂ at 1.7 Å", "BaAl₂O₄ ends, before relaxing and in one cell of its face, in Al, O₃ at 0.5 Å, Al at 1.0 Å, BaO at 2.7 Å", "BaAl₂O₄ is chiral, and the search may have laid it in either hand"], "other_endings": ["in the same DFT with BaAl₂O₄ ending in BaO, Al at 1.7 Å, O₃ at 2.2 Å, Al at 2.7 Å, which ranks 0.32 J/m² behind: valence offset +0.38 eV, conduction offset +1.11 eV, dipole −2.39 eV and work of separation 1.56 J/m², with a bare ionisation energy of 6.16 eV for BaAl₂O₄ and O–Ta nearest across (its joined cell's furthest atom, of O, moved 0.68 Å; less sure, for the start of a reaction or of mixing)"], "bonding": "shortest distance across 1.81 Å (Al–O, the film's atom first); contacts within 1.17 times their covalent radii and 0.7 Å of both atoms' shortest: Al–O 4.2 per nm² at 1.81–1.83 Å, O–Li 2.1 per nm² at 2.02 Å, O–Ta 2.1 per nm² at 2.02 Å", "structure": {"cell_A": [[5.027, 0.0, 0.0], [-0.126, 9.384, 0.0], [0.0, 0.0, 57.6]], "symbols": "O O O O Ta Li Ta Ta O O O O O O O O Ta Ta Li Ta O O O O O O O O Ta Li Ta Ta O O O O O O O O Ta Ta Li Ta O O O O O O O O Ta Li Ta Ta O O O O O O O O Ta Ta Li Ta O O O O O O O O Ta Li Ta Ta O O O O O O O O Ta Ta Li Ta O O O O Ba O Al O O O Al Ba O Al O O O Al Ba O Al O O O Al Ba O Al O O O Al Ba O Al O O O Al Ba O Al O O O Al Ba O Al O O O Al Ba O Al O O O Al Ba O Al O O O Al Ba O Al O O O Al", "substrate_atoms": 96, "positions_from_the_learned_potential_A": [[0.41, 5.91, 6.94], [1.97, 3.48, 6.95], [2.35, 8.29, 7.03], [0.04, 1.09, 7.04], [3.64, 9.38, 7.82], [3.71, 4.69, 7.38], [1.27, 6.87, 8.12], [1.11, 2.51, 8.12], [4.74, 8.11, 8.62], [2.67, 1.28, 8.62], [2.91, 6.03, 8.61], [4.5, 3.36, 8.61], [1.99, 3.36, 9.76], [0.4, 6.02, 9.76], [0.17, 1.16, 9.87], [2.22, 8.23, 9.87], [3.63, 2.51, 10.21], [3.79, 6.87, 10.2], [1.2, 4.69, 11.0], [1.13, 9.38, 11.08], [2.81, 1.16, 11.31], [4.6, 8.22, 11.31], [4.47, 3.63, 11.44], [2.95, 5.76, 11.44], [0.49, 1.09, 12.65], [1.89, 8.29, 12.65], [2.08, 3.6, 12.86], [0.3, 5.79, 12.86], [3.71, 4.69, 12.97], [3.77, 0.0, 13.09], [1.21, 2.25, 13.92], [1.18, 7.13, 13.92], [4.57, 3.44, 14.2], [2.84, 5.94, 14.2], [2.83, 1.35, 14.34], [4.58, 8.03, 14.34], [2.07, 8.03, 15.49], [0.32, 1.35, 15.49], [0.33, 5.94, 15.63], [2.06, 3.44, 15.63], [3.69, 7.13, 15.91], [3.72, 2.25, 15.91], [1.26, 0.0, 16.74], [1.19, 4.69, 16.87], [2.82, 5.79, 16.98], [4.6, 3.6, 16.98], [4.41, 8.29, 17.19], [3.01, 1.09, 17.19], [0.43, 5.79, 18.4], [1.96, 3.6, 18.4], [2.02, 8.29, 18.61], [0.37, 1.1, 18.61], [3.77, 0.0, 18.72], [3.71, 4.69, 18.84], [1.15, 6.95, 19.67], [1.24, 2.44, 19.67], [4.51, 8.14, 19.95], [2.91, 1.25, 19.95], [2.77, 6.04, 20.09], [4.65, 3.34, 20.09], [2.13, 3.34, 21.24], [0.25, 6.04, 21.24], [0.39, 1.25, 21.38], [1.99, 8.14, 21.38], [3.75, 2.44, 21.66], [3.66, 6.95, 21.66], [1.19, 4.69, 22.49], [1.26, 0.0, 22.62], [2.88, 1.1, 22.73], [4.53, 8.29, 22.73], [4.47, 3.6, 22.94], [2.94, 5.79, 22.94], [0.5, 1.07, 24.17], [1.92, 8.3, 24.14], [2.1, 3.56, 24.39], [0.3, 5.79, 24.34], [3.7, 4.66, 24.47], [3.78, 0.0, 24.59], [1.21, 2.2, 25.47], [1.17, 7.14, 25.37], [4.59, 3.43, 25.69], [2.83, 5.94, 25.69], [2.84, 1.32, 25.89], [4.58, 8.02, 25.85], [2.05, 8.06, 26.99], [0.33, 1.3, 27.02], [0.34, 5.9, 27.06], [2.08, 3.43, 27.17], [3.63, 7.13, 27.38], [3.75, 2.22, 27.45], [1.31, 9.22, 28.48], [1.17, 4.75, 28.24], [2.81, 5.74, 28.42], [4.69, 3.56, 28.41], [4.56, 7.92, 28.76], [2.93, 1.41, 28.88], [2.61, 5.17, 50.43], [0.31, 3.94, 50.66], [0.14, 3.66, 48.96], [0.95, 2.17, 48.42], [3.46, 3.47, 48.54], [3.33, 0.47, 48.2], [2.62, 2.06, 47.91], [2.61, 5.17, 46.16], [2.64, 2.19, 46.18], [2.68, 2.17, 44.44], [2.0, 0.61, 43.97], [1.82, 3.62, 43.97], [4.35, 2.29, 43.96], [0.15, 3.76, 43.49], [2.64, 5.37, 41.75], [0.14, 3.81, 41.75], [0.13, 3.77, 40.02], [0.98, 2.31, 39.55], [3.48, 3.64, 39.54], [3.38, 0.63, 39.54], [2.66, 2.17, 39.07], [2.62, 5.26, 37.33], [2.66, 2.13, 37.33], [2.68, 2.17, 35.6], [2.0, 0.61, 35.13], [1.82, 3.62, 35.12], [4.35, 2.29, 35.12], [0.16, 3.79, 34.58], [2.71, 5.49, 32.98], [0.25, 4.09, 32.83], [0.02, 3.83, 31.1], [0.92, 2.41, 30.68], [3.33, 3.7, 30.89], [3.2, 0.88, 31.57], [2.63, 2.14, 30.53], [0.16, 0.48, 50.43], [2.76, 8.63, 50.66], [2.59, 8.35, 48.96], [3.4, 6.86, 48.42], [0.88, 8.16, 48.54], [0.75, 5.16, 48.2], [0.05, 6.75, 47.91], [0.16, 0.48, 46.16], [0.06, 6.88, 46.18], [0.1, 6.86, 44.44], [4.45, 5.3, 43.97], [4.27, 8.32, 43.97], [1.78, 6.98, 43.96], [2.6, 8.45, 43.49], [0.19, 0.68, 41.75], [2.59, 8.5, 41.75], [2.58, 8.46, 40.02], [3.43, 7.0, 39.55], [0.9, 8.33, 39.54], [0.8, 5.32, 39.54], [0.08, 6.86, 39.07], [0.17, 0.56, 37.33], [0.08, 6.82, 37.33], [0.1, 6.86, 35.6], [4.45, 5.3, 35.13], [4.27, 8.32, 35.12], [1.78, 6.98, 35.12], [2.58, 8.44, 34.64], [0.43, 0.75, 32.9], [2.16, 8.21, 32.95], [2.86, 8.53, 31.4], [4.29, 7.52, 31.52], [1.76, 8.13, 30.13], [0.63, 5.36, 30.1], [0.32, 7.19, 30.22]], "relaxed_positions_A": [[0.41, 5.91, 6.94], [1.97, 3.48, 6.95], [2.35, 8.29, 7.03], [0.04, 1.09, 7.04], [3.64, 9.38, 7.82], [3.71, 4.69, 7.38], [1.27, 6.87, 8.12], [1.11, 2.51, 8.12], [4.74, 8.11, 8.62], [2.67, 1.28, 8.62], [2.91, 6.03, 8.61], [4.5, 3.36, 8.61], [1.99, 3.36, 9.76], [0.4, 6.02, 9.76], [0.17, 1.16, 9.87], [2.22, 8.23, 9.87], [3.63, 2.51, 10.21], [3.79, 6.87, 10.2], [1.2, 4.69, 11.0], [1.13, 9.38, 11.08], [2.81, 1.16, 11.31], [4.6, 8.22, 11.31], [4.47, 3.63, 11.44], [2.95, 5.76, 11.44], [0.49, 1.09, 12.65], [1.89, 8.29, 12.65], [2.08, 3.6, 12.86], [0.3, 5.79, 12.86], [3.71, 4.69, 12.97], [3.77, 0.0, 13.09], [1.21, 2.25, 13.92], [1.18, 7.13, 13.92], [4.57, 3.44, 14.2], [2.84, 5.94, 14.2], [2.83, 1.35, 14.34], [4.58, 8.03, 14.34], [2.07, 8.03, 15.49], [0.32, 1.35, 15.49], [0.33, 5.94, 15.63], [2.06, 3.44, 15.63], [3.69, 7.13, 15.91], [3.72, 2.25, 15.91], [1.26, 0.0, 16.74], [1.19, 4.69, 16.87], [2.82, 5.79, 16.98], [4.6, 3.6, 16.98], [4.41, 8.29, 17.19], [3.01, 1.09, 17.19], [0.43, 5.79, 18.4], [1.96, 3.6, 18.4], [2.02, 8.29, 18.61], [0.37, 1.1, 18.61], [3.77, 0.0, 18.72], [3.71, 4.69, 18.84], [1.15, 6.95, 19.67], [1.24, 2.44, 19.67], [4.51, 8.14, 19.95], [2.91, 1.25, 19.95], [2.77, 6.04, 20.09], [4.65, 3.34, 20.09], [2.13, 3.34, 21.24], [0.25, 6.04, 21.24], [0.39, 1.25, 21.38], [1.99, 8.14, 21.38], [3.75, 2.44, 21.66], [3.66, 6.95, 21.66], [1.19, 4.69, 22.49], [1.26, 0.0, 22.62], [2.88, 1.1, 22.73], [4.53, 8.29, 22.73], [4.47, 3.6, 22.94], [2.94, 5.79, 22.94], [0.51, 1.08, 24.16], [1.91, 8.29, 24.14], [2.09, 3.57, 24.41], [0.3, 5.79, 24.36], [3.7, 4.66, 24.48], [3.78, 0.0, 24.6], [1.21, 2.21, 25.48], [1.18, 7.13, 25.4], [4.58, 3.43, 25.69], [2.84, 5.94, 25.7], [2.84, 1.33, 25.89], [4.59, 8.01, 25.86], [2.07, 8.06, 27.0], [0.32, 1.3, 27.02], [0.36, 5.91, 27.1], [2.06, 3.43, 27.19], [3.64, 7.12, 27.41], [3.74, 2.22, 27.46], [1.32, 9.24, 28.51], [1.17, 4.74, 28.3], [2.81, 5.74, 28.43], [4.65, 3.6, 28.37], [4.55, 7.93, 28.78], [2.94, 1.41, 28.9], [2.6, 5.19, 50.45], [0.29, 3.96, 50.68], [0.13, 3.69, 48.98], [0.93, 2.19, 48.45], [3.45, 3.49, 48.56], [3.32, 0.49, 48.23], [2.61, 2.08, 47.93], [2.6, 5.2, 46.18], [2.63, 2.22, 46.2], [2.67, 2.19, 44.46], [1.99, 0.63, 43.99], [1.81, 3.65, 43.99], [4.34, 2.31, 43.98], [0.14, 3.79, 43.51], [2.63, 5.39, 41.78], [0.13, 3.83, 41.78], [0.12, 3.79, 40.04], [0.97, 2.33, 39.57], [3.47, 3.67, 39.57], [3.37, 0.66, 39.57], [2.64, 2.2, 39.09], [2.61, 5.28, 37.35], [2.65, 2.15, 37.36], [2.67, 2.19, 35.62], [1.99, 0.63, 35.15], [1.81, 3.65, 35.15], [4.34, 2.31, 35.14], [0.15, 3.81, 34.62], [2.69, 5.51, 33.04], [0.24, 4.09, 32.86], [0.01, 3.86, 31.13], [0.92, 2.48, 30.62], [3.33, 3.72, 30.89], [3.18, 0.91, 31.59], [2.63, 2.17, 30.54], [0.15, 0.5, 50.45], [2.75, 8.66, 50.68], [2.58, 8.38, 48.98], [3.38, 6.88, 48.45], [0.87, 8.18, 48.56], [0.74, 5.18, 48.23], [0.04, 6.78, 47.93], [0.15, 0.51, 46.18], [0.05, 6.91, 46.2], [0.09, 6.88, 44.46], [4.44, 5.32, 43.99], [4.26, 8.34, 43.99], [1.76, 7.01, 43.98], [2.59, 8.48, 43.51], [0.18, 0.7, 41.78], [2.58, 8.53, 41.78], [2.57, 8.48, 40.04], [3.42, 7.02, 39.57], [0.89, 8.36, 39.57], [0.79, 5.35, 39.57], [0.07, 6.89, 39.09], [0.16, 0.59, 37.35], [0.07, 6.84, 37.36], [0.09, 6.88, 35.62], [4.44, 5.32, 35.15], [4.26, 8.34, 35.15], [1.76, 7.01, 35.14], [2.57, 8.46, 34.67], [0.4, 0.78, 32.97], [2.14, 8.25, 32.98], [2.84, 8.56, 31.43], [4.27, 7.54, 31.55], [1.75, 8.15, 30.16], [0.62, 5.38, 30.13], [0.31, 7.22, 30.25]], "largest_force_eV_per_A": 0.039}, "notes_on_the_results": {"warnings": ["The joined cell has rearranged, moving an atom of O in BaAl₂O₄ by 1.3 Å, and another search could end elsewhere."]}, "run_times": ["structure search with the learned potential PET-MAD and D3 (166 atoms): 448 s on 16 vCPUs (Intel Xeon).", "r²SCAN+rVV10 potentials and edges of a bulk crystal in our DFT code, 2 runs (14 to 24 atoms): 6 to 10 s each on 16 vCPUs (AMD EPYC).", "HSE06 band edges of a bulk crystal in our DFT code (24 atoms): 12 s on 60 vCPUs (AMD EPYC).", "HSE06 band edges of a bulk crystal in our DFT code (14 atoms): 11 s on 16 vCPUs (AMD EPYC).", "r²SCAN+rVV10 relaxation of a slab in our DFT code, 5 runs (70 to 166 atoms): 61 to 1,046 s each on 16 vCPUs (Intel Xeon).", "r²SCAN+rVV10 single point of a slab in our DFT code, 5 runs (70 to 166 atoms): 21 to 213 s each on 16 vCPUs (Intel Xeon)."]}